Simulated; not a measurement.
{"material": "P6₃/mmc Lu(0001) on C2/m BiSe₂(100)", "family": "metals on semiconductors and insulators", "design": {"substrate": "BiSe2", "film": "Lu", "fit": 1}, "method": "One abrupt interface between two stoichiometric slabs in vacuum, at 0 K, with the film strained to the substrate. Indices are on the axes of each space group's standard setting. Each crystal was relaxed beforehand in r²SCAN+rVV10 in VASP. The learned potential PET-MAD ranked its faces and endings, and with D3 chose the arrangement, and but for magnetic metals and some other magnets set the film's thinning and inner displacements and each slab's far face, which DFT holds as they are. r²SCAN+rVV10 in our DFT code (PAW, 480 eV, dipole correction) relaxed up to 6 Å on each side of the interface, and the same atoms of each slab alone, for up to three pairs of endings. The values are those of the pair with the highest work of separation less the cost of its two cuts, which is the potential's less what the bare slabs gain in DFT. Band edges are those of the unstrained bulk crystals in HSE06, plus any spin–orbit shift, lined up by the atoms' potentials in each slab's middle, and followed to the interface along any field there. The spin–orbit shifts of BiSe₂ are HSE06's own, on that build. They're how far the whole zone's edges move, against the mean potential, when the coupling is turned on.", "check_against_measurements": {"summary": "The barriers were compared with published measurements on 249 pairs, whatever face was measured and with a pair's two barriers related by its measured gap, and were 0.45 eV off for electrons and 0.53 for holes (root mean square), with the largest misses on wide gaps. Their differences between two substrates under one metal beat predicting none, though for electrons only narrowly without the gaps of over 5 eV, but those between two metals on one substrate didn't: they were 0.44 eV off against 0.38, though 70% of those measured at 0.2 eV or more had the right sign. The works were compared with those of 62 pairs, mostly from liquid drops on ceramics or glass and then raised by 28% (the median by which the solid metals' calculated surface energies exceed their liquids' measured surface tensions), and were 0.76 J/m² too high on average, most of all on nitrides, SiC and diamond, and their differences were worse than predicting none (1.04 against 0.54 J/m²). The dipole is unchecked. Where two metals' barriers were calculated to differ by 0.65 eV or more, the measured difference was typically a third of that, so a ranking of metals is the calculation's, and may not hold in real contacts. The 25 electron barriers that were calculated at 0.6 eV or less, with 1.5 eV or more for holes, were 0.5 eV too low on average. About a fifth of the library was added after this comparison: most of its magnets, ordered alloys and semimetals, every crystal of over 24 atoms, and those with Pr, Nd or a noble gas. Eleven electron barriers with those metals, seven of them Cr's, were then 0.77 eV off, or 0.43 without Cr on BN, which was 2.2 eV too low. Three more were stopped unfinished.", "properties": {"electron barrier": {"bar": "missed, with an error in a change of substrate of 0.63 eV, against a bar of 0.40 and 1.31 for predicting no change", "least_change_taken_as_resolved": "0.65 eV"}, "hole barrier": {"bar": "missed, with an error in a change of substrate of 0.80 eV, against a bar of 0.40 and 1.71 for predicting no change", "least_change_taken_as_resolved": "0.8 eV"}}, "failed": {"a barrier's change between two metals on one substrate": "an error of 0.44 eV, against a bar of 0.40 and 0.38 for predicting no change", "work of separation": "an error in a change of 1.04 J/m², against a bar of 0.45 and 0.54 for predicting no change"}}, "known_limit": "Against measurements of liquid metals on crystals with a gap, this method's works of separation did worse than predicting no change. They are those of ideal, clean faces, and can be many times the measured ones, above all on diamond, SiC and nitrides. Where our DFT code holds a lanthanide's 4f shell in the core, it uses pslibrary's PAW files with an added f projector. That projector was set by agreement with VASP, so a repeat in VASP isn't wholly independent. Our DFT code often warns that a k-mesh, which is shifted off Γ, lacks the crystal's symmetry. For 107 bulk crystals with that warning, the HSE06 gaps were within 0.1 eV of VASP's. Its effect on the slabs is untested.", "warnings": ["The 4f electrons of Lu are held in the core, as for a trivalent atom, by pslibrary's PAW files with an added f projector that was set by agreement with VASP.", "Nothing tests how far the two crystals would react in time, or whether this interface could be grown. Other faces, endings or oxygen contents can give very different values."], "caution": "Some of these results are doubtful; see the notes after them.", "substrate": {"formula": "BiSe2", "space_group": "C2/m", "lattice_lengths_A": [16.756, 4.162, 12.138], "face": "(100)", "cells_in_the_ending": 1, "outer_planes_before_relaxing": "BiSe, Se at 0.7 Å, Bi at 1.3 Å, Se at 1.7 Å", "on_the_relaxed_bare_face": "each element's outermost atom lies at a depth of 0.0 Å for Se and 0.9 Å for Bi", "hse06_gap_eV": 0.7, "r2scan_rvv10_gap_without_spin_orbit_coupling_eV": 1.05, "spin_orbit_coupling_included": true, "bare_ionisation_energy_eV": 5.53, "bare_electron_affinity_eV": 4.83}, "film": {"formula": "Lu", "space_group": "P6_3/mmc", "lattice_lengths_A": [3.5, 3.5, 5.46], "face": "(0001)", "cells_in_the_ending": 1, "outer_planes_before_relaxing": "Lu, Lu at 2.7 Å", "note": "The lattice lengths are the unstrained crystal's, and the bare levels the strained film's.", "bare_work_function_eV": 3.78}, "fit": "15 cells of Lu(0001) on 3 of BiSe₂(100), with [25-70] along [001], in 151.6 Å² and 219 atoms; the film is strained by +0.0% and −4.7% in the plane and +1.6% along its normal", "values": {"electron_barrier_eV": 0.21, "hole_barrier_eV": 0.49, "work_of_separation_J_per_m2": 3.46, "shortest_distance_across_A": 2.57, "interface_dipole_eV": -1.26}, "standard_errors": {}, "definitions": {"electron_barrier_eV": "The substrate's conduction edge less the Fermi level.", "hole_barrier_eV": "The Fermi level less the substrate's valence edge.", "work_of_separation_J_per_m2": "The energy to part the interface into two relaxed slabs, with the film still strained.", "shortest_distance_across_A": "The shortest distance between an atom of the substrate and one of the film.", "interface_dipole_eV": "How far joining raises the film's levels against the substrate's, from where a common vacuum level puts them."}, "search": ["the learned potential PET-MAD, with D3's dispersion, relaxed 32 placings, and has a work of separation of 3.06 J/m² for this one", "BiSe₂ ends, before relaxing and in one cell of its face, in BiSe, Se at 0.7 Å, Bi at 1.3 Å, Se at 1.7 Å", "Lu ends, before relaxing and in one cell of its face, in Lu, Lu at 2.7 Å"], "other_endings": [], "bonding": "shortest distance across 2.57 Å (Lu–Se, the film's atom first); contacts within 1.17 times their covalent radii and 0.7 Å of both atoms' shortest: Lu–Se 22.4 per nm² at 2.57–3.29 Å, Lu–Bi 5.9 per nm² at 3.11–3.35 Å", "structure": {"cell_A": [[0.0, 12.138, 0.0], [-12.487, 0.0, 0.0], [0.0, 0.0, 53.76]], "symbols": "Se Bi Se Bi Se Se Se Se Bi Se Bi Se Se Bi Se Bi Se Se Se Se Bi Se Bi Se Se Bi Se Bi Se Se Se Se Bi Se Bi Se Se Bi Se Bi Se Se Se Se Bi Se Bi Se Se Bi Se Bi Se Se Se Se Bi Se Bi Se Se Bi Se Bi Se Se Se Se Bi Se Bi Se Se Bi Se Bi Se Se Se Se Bi Se Bi Se Se Bi Se Bi Se Se Se Se Bi Se Bi Se Se Bi Se Bi Se Se Se Se Bi Se Bi Se Se Bi Se Bi Se Se Se Se Bi Se Bi Se Se Bi Se Bi Se Se Se Se Bi Se Bi Se Se Bi Se Bi Se Se Se Se Bi Se Bi Se Lu Lu Lu Lu Lu Lu Lu Lu Lu Lu Lu Lu Lu Lu Lu Lu Lu Lu Lu Lu Lu Lu Lu Lu Lu Lu Lu Lu Lu Lu Lu Lu Lu Lu Lu Lu Lu Lu Lu Lu Lu Lu Lu Lu Lu Lu Lu Lu Lu Lu Lu Lu Lu Lu Lu Lu Lu Lu Lu Lu Lu Lu Lu Lu Lu Lu Lu Lu Lu Lu Lu Lu Lu Lu Lu", "substrate_atoms": 144, "positions_from_the_learned_potential_A": [[-8.3, 0.5, 7.43], [-6.77, 4.27, 8.17], [-5.88, 6.6, 8.64], [-6.22, 12.07, 9.22], [-4.15, 9.94, 9.39], [-8.9, 4.07, 10.04], [-4.15, 1.92, 11.03], [-8.31, 8.91, 11.54], [-6.22, 6.9, 11.92], [-6.28, 11.71, 12.62], [-6.24, 2.25, 13.16], [-8.32, 5.17, 13.31], [-6.24, 8.13, 14.39], [-4.16, 11.06, 14.55], [-8.32, 1.59, 15.12], [-8.32, 6.49, 15.7], [-6.24, 4.43, 16.04], [-6.24, 11.27, 16.7], [-6.24, 9.09, 17.66], [-6.24, 3.79, 18.32], [-8.32, 1.73, 18.66], [-4.16, 6.63, 19.25], [-8.32, 9.29, 19.82], [-6.24, 0.08, 19.97], [-8.32, 3.04, 21.05], [-6.24, 5.97, 21.2], [-6.24, 8.64, 21.77], [-6.24, 1.4, 22.36], [-4.16, 11.47, 22.7], [-8.32, 6.18, 23.35], [-4.16, 4.0, 24.32], [-8.32, 10.84, 24.97], [-6.24, 8.78, 25.31], [-6.24, 1.54, 25.9], [-6.24, 4.2, 26.47], [-8.32, 7.13, 26.62], [-6.24, 10.09, 27.7], [-4.16, 0.88, 27.86], [-8.28, 3.58, 28.42], [-8.5, 8.26, 29.07], [-6.38, 6.6, 30.32], [-6.2, 1.02, 29.98], [-6.31, 10.92, 30.83], [-4.05, 6.49, 33.35], [-7.2, 4.69, 31.92], [-1.65, 9.79, 33.58], [-8.08, 0.14, 32.54], [-5.72, 1.65, 33.62], [-4.14, 0.5, 7.43], [-2.61, 4.27, 8.17], [-1.72, 6.6, 8.64], [-2.05, 12.07, 9.22], [-12.47, 9.94, 9.39], [-4.73, 4.07, 10.04], [-12.47, 1.92, 11.03], [-4.15, 8.91, 11.54], [-2.06, 6.9, 11.92], [-2.12, 11.71, 12.62], [-2.08, 2.25, 13.16], [-4.16, 5.17, 13.31], [-2.08, 8.13, 14.39], [-0.0, 11.06, 14.55], [-4.16, 1.59, 15.12], [-4.16, 6.49, 15.7], [-2.08, 4.43, 16.04], [-2.08, 11.27, 16.7], [-2.08, 9.09, 17.66], [-2.08, 3.79, 18.32], [-4.16, 1.73, 18.66], [-0.0, 6.63, 19.25], [-4.16, 9.29, 19.82], [-2.08, 0.08, 19.97], [-4.16, 3.04, 21.05], [-2.08, 5.97, 21.2], [-2.08, 8.64, 21.77], [-2.08, 1.4, 22.36], [-0.0, 11.47, 22.7], [-4.16, 6.18, 23.35], [-0.0, 4.0, 24.32], [-4.16, 10.84, 24.97], [-2.08, 8.78, 25.31], [-2.08, 1.54, 25.9], [-2.08, 4.2, 26.47], [-4.16, 7.13, 26.62], [-2.08, 10.09, 27.7], [-0.0, 0.88, 27.86], [-4.17, 3.57, 28.44], [-3.9, 8.32, 29.03], [-2.04, 6.47, 29.82], [-2.11, 1.35, 29.89], [-1.36, 11.45, 30.78], [-0.35, 6.63, 33.47], [-2.88, 3.97, 32.5], [-10.48, 9.47, 33.53], [-4.08, 11.23, 32.67], [-2.38, 1.2, 33.6], [-12.47, 0.5, 7.43], [-10.93, 4.27, 8.17], [-10.04, 6.6, 8.64], [-10.38, 12.07, 9.22], [-8.31, 9.94, 9.39], [-0.57, 4.07, 10.04], [-8.31, 1.92, 11.03], [-12.47, 8.91, 11.54], [-10.38, 6.9, 11.92], [-10.44, 11.71, 12.62], [-10.41, 2.25, 13.16], [0.0, 5.17, 13.31], [-10.41, 8.13, 14.39], [-8.32, 11.06, 14.55], [-12.49, 1.59, 15.12], [0.0, 6.49, 15.7], [-10.41, 4.43, 16.04], [-10.41, 11.27, 16.7], [-10.41, 9.09, 17.66], [-10.41, 3.79, 18.32], [0.0, 1.73, 18.66], [-8.32, 6.63, 19.25], [-12.49, 9.29, 19.82], [-10.41, 0.08, 19.97], [0.0, 3.04, 21.05], [-10.41, 5.97, 21.2], [-10.41, 8.64, 21.77], [-10.41, 1.4, 22.36], [-8.32, 11.47, 22.7], [-12.49, 6.18, 23.35], [-8.32, 4.0, 24.32], [-12.49, 10.84, 24.97], [-10.41, 8.78, 25.31], [-10.41, 1.54, 25.9], [-10.41, 4.2, 26.47], [0.0, 7.13, 26.62], [-10.41, 10.09, 27.7], [-8.32, 0.88, 27.86], [-12.44, 3.59, 28.37], [-12.44, 8.14, 29.14], [-10.44, 6.44, 29.8], [-10.36, 1.35, 29.88], [-10.28, 11.41, 31.04], [-9.29, 5.99, 33.31], [-12.29, 3.78, 32.59], [-6.7, 8.72, 33.52], [-12.17, 0.64, 32.72], [-9.26, 2.56, 33.65], [-4.93, 3.88, 46.33], [-3.48, 2.5, 43.65], [-4.93, 3.86, 40.89], [-3.47, 2.56, 38.15], [-4.88, 3.9, 34.99], [-1.6, 3.07, 46.33], [-0.15, 1.7, 43.65], [-1.6, 3.05, 40.89], [-0.25, 1.62, 38.23], [-1.6, 3.05, 35.47], [-10.76, 2.26, 46.33], [-9.31, 0.89, 43.65], [-10.76, 2.24, 40.89], [-9.36, 0.87, 38.25], [-10.99, 2.22, 35.64], [-5.76, 7.12, 46.33], [-4.31, 5.74, 43.65], [-5.76, 7.1, 40.89], [-4.23, 5.73, 38.09], [-5.75, 7.02, 35.39], [-2.43, 6.31, 46.33], [-0.98, 4.93, 43.65], [-2.43, 6.29, 40.89], [-0.85, 4.92, 38.12], [-2.28, 6.18, 35.3], [-11.59, 5.5, 46.33], [-10.14, 4.12, 43.65], [-11.59, 5.48, 40.89], [-10.05, 4.09, 38.16], [-11.34, 5.4, 35.28], [-8.26, 4.69, 46.33], [-6.81, 3.31, 43.65], [-8.26, 4.67, 40.89], [-6.68, 3.36, 38.12], [-8.17, 4.6, 35.39], [-6.6, 10.36, 46.33], [-5.15, 8.98, 43.65], [-6.6, 10.33, 40.89], [-5.21, 8.96, 38.17], [-6.61, 10.55, 35.41], [-3.27, 9.55, 46.33], [-1.82, 8.17, 43.65], [-3.27, 9.53, 40.89], [-1.79, 8.14, 38.12], [-3.48, 9.42, 35.46], [-12.42, 8.74, 46.33], [-10.97, 7.36, 43.65], [-12.42, 8.72, 40.89], [-10.9, 7.33, 38.07], [-12.37, 8.63, 35.27], [-9.09, 7.93, 46.33], [-7.64, 6.55, 43.65], [-9.09, 7.91, 40.89], [-7.65, 6.55, 38.11], [-8.9, 8.0, 35.09], [-4.1, 0.65, 46.33], [-2.65, 11.41, 43.65], [-4.1, 0.62, 40.89], [-2.68, 11.33, 38.22], [-4.18, 0.61, 35.7], [-0.77, 11.97, 46.33], [-11.81, 10.6, 43.65], [-0.77, 11.95, 40.89], [-11.8, 10.55, 38.15], [-0.93, 11.8, 35.49], [-9.93, 11.17, 46.33], [-8.48, 9.79, 43.65], [-9.93, 11.14, 40.89], [-8.49, 9.79, 38.09], [-9.99, 11.27, 35.42], [-7.43, 1.45, 46.33], [-5.98, 0.08, 43.65], [-7.43, 1.43, 40.89], [-6.02, 0.07, 38.28], [-7.55, 1.47, 35.65]], "relaxed_positions_A": [[-8.3, 0.5, 7.43], [-6.77, 4.27, 8.17], [-5.88, 6.6, 8.64], [-6.22, 12.07, 9.22], [-4.15, 9.94, 9.39], [-8.9, 4.07, 10.04], [-4.15, 1.92, 11.03], [-8.31, 8.91, 11.54], [-6.22, 6.9, 11.92], [-6.28, 11.71, 12.62], [-6.24, 2.25, 13.16], [-8.32, 5.17, 13.31], [-6.24, 8.13, 14.39], [-4.16, 11.06, 14.55], [-8.32, 1.59, 15.12], [-8.32, 6.49, 15.7], [-6.24, 4.43, 16.04], [-6.24, 11.27, 16.7], [-6.24, 9.09, 17.66], [-6.24, 3.79, 18.32], [-8.32, 1.73, 18.66], [-4.16, 6.63, 19.25], [-8.32, 9.29, 19.82], [-6.24, 0.08, 19.97], [-8.32, 3.04, 21.05], [-6.24, 5.97, 21.2], [-6.24, 8.64, 21.77], [-6.24, 1.4, 22.36], [-4.16, 11.47, 22.7], [-8.32, 6.18, 23.35], [-4.16, 4.0, 24.32], [-8.32, 10.84, 24.97], [-6.24, 8.78, 25.31], [-6.24, 1.54, 25.9], [-6.24, 4.2, 26.47], [-8.32, 7.13, 26.62], [-6.24, 10.09, 27.7], [-4.16, 0.88, 27.86], [-8.3, 3.57, 28.43], [-8.6, 8.38, 29.01], [-6.12, 6.47, 30.53], [-6.35, 0.95, 29.98], [-6.59, 10.88, 30.89], [-3.93, 6.75, 33.59], [-7.98, 4.62, 31.21], [-1.52, 9.85, 33.71], [-8.5, 0.06, 33.06], [-5.45, 3.63, 35.26], [-4.14, 0.5, 7.43], [-2.61, 4.27, 8.17], [-1.72, 6.6, 8.64], [-2.05, 12.07, 9.22], [-12.47, 9.94, 9.39], [-4.73, 4.07, 10.04], [-12.47, 1.92, 11.03], [-4.15, 8.91, 11.54], [-2.06, 6.9, 11.92], [-2.12, 11.71, 12.62], [-2.08, 2.25, 13.16], [-4.16, 5.17, 13.31], [-2.08, 8.13, 14.39], [0.0, 11.06, 14.55], [-4.16, 1.59, 15.12], [-4.16, 6.49, 15.7], [-2.08, 4.43, 16.04], [-2.08, 11.27, 16.7], [-2.08, 9.09, 17.66], [-2.08, 3.79, 18.32], [-4.16, 1.73, 18.66], [0.0, 6.63, 19.25], [-4.16, 9.29, 19.82], [-2.08, 0.08, 19.97], [-4.16, 3.04, 21.05], [-2.08, 5.97, 21.2], [-2.08, 8.64, 21.77], [-2.08, 1.4, 22.36], [0.0, 11.47, 22.7], [-4.16, 6.18, 23.35], [0.0, 4.0, 24.32], [-4.16, 10.84, 24.97], [-2.08, 8.78, 25.31], [-2.08, 1.54, 25.9], [-2.08, 4.2, 26.47], [-4.16, 7.13, 26.62], [-2.08, 10.09, 27.7], [0.0, 0.88, 27.86], [-4.23, 3.58, 28.46], [-4.11, 8.64, 28.9], [-2.09, 6.63, 30.26], [-2.13, 1.05, 29.98], [-2.68, 11.09, 30.92], [-0.55, 6.28, 33.81], [-2.03, 3.98, 31.14], [-10.4, 9.46, 33.64], [-4.87, 12.05, 32.73], [-2.5, 1.49, 33.75], [-12.47, 0.5, 7.43], [-10.93, 4.27, 8.17], [-10.04, 6.6, 8.64], [-10.38, 12.07, 9.22], [-8.31, 9.94, 9.39], [-0.57, 4.07, 10.04], [-8.31, 1.92, 11.03], [-12.47, 8.91, 11.54], [-10.38, 6.9, 11.92], [-10.44, 11.71, 12.62], [-10.41, 2.25, 13.16], [0.0, 5.17, 13.31], [-10.41, 8.13, 14.39], [-8.32, 11.06, 14.55], [-12.49, 1.59, 15.12], [0.0, 6.49, 15.7], [-10.41, 4.43, 16.04], [-10.41, 11.27, 16.7], [-10.41, 9.09, 17.66], [-10.41, 3.79, 18.32], [0.0, 1.73, 18.66], [-8.32, 6.63, 19.25], [-12.49, 9.29, 19.82], [-10.41, 0.08, 19.97], [0.0, 3.04, 21.05], [-10.41, 5.97, 21.2], [-10.41, 8.64, 21.77], [-10.41, 1.4, 22.36], [-8.32, 11.47, 22.7], [-12.49, 6.18, 23.35], [-8.32, 4.0, 24.32], [-12.49, 10.84, 24.97], [-10.41, 8.78, 25.31], [-10.41, 1.54, 25.9], [-10.41, 4.2, 26.47], [0.0, 7.13, 26.62], [-10.41, 10.09, 27.7], [-8.32, 0.88, 27.86], [-12.51, 3.58, 28.38], [-12.48, 8.13, 29.17], [-10.42, 6.55, 29.93], [-10.38, 1.19, 29.86], [-10.84, 11.2, 30.78], [-9.23, 6.05, 33.52], [-11.73, 3.53, 32.5], [-6.59, 8.76, 33.81], [-12.1, 0.51, 32.83], [-8.73, 2.72, 33.6], [-4.83, 4.01, 46.51], [-3.37, 2.63, 43.83], [-4.82, 3.98, 41.07], [-3.29, 2.71, 38.34], [-4.95, 4.72, 32.19], [-1.5, 3.2, 46.51], [-0.04, 1.82, 43.83], [-1.49, 3.18, 41.07], [-0.12, 1.8, 38.16], [-1.3, 3.46, 34.97], [-10.65, 2.39, 46.51], [-9.2, 1.01, 43.83], [-10.65, 2.37, 41.07], [-9.26, 0.96, 38.38], [-10.76, 2.14, 35.39], [-5.66, 7.24, 46.51], [-4.21, 5.87, 43.83], [-5.66, 7.22, 41.07], [-4.19, 5.88, 38.53], [-5.71, 6.81, 35.66], [-2.33, 6.43, 46.51], [-0.88, 5.06, 43.83], [-2.33, 6.41, 41.07], [-0.8, 5.06, 38.33], [-2.34, 6.53, 35.77], [-11.48, 5.62, 46.51], [-10.03, 4.25, 43.83], [-11.48, 5.6, 41.07], [-9.94, 4.14, 38.27], [-11.16, 5.45, 35.47], [-8.15, 4.82, 46.51], [-6.7, 3.44, 43.83], [-8.15, 4.79, 41.07], [-6.53, 3.46, 38.19], [-8.04, 4.63, 35.43], [-6.49, 10.48, 46.51], [-5.04, 9.1, 43.83], [-6.49, 10.46, 41.07], [-5.02, 9.02, 38.19], [-6.66, 10.67, 35.69], [-3.16, 9.67, 46.51], [-1.71, 8.29, 43.83], [-3.16, 9.65, 41.07], [-1.7, 8.34, 38.39], [-3.94, 9.42, 34.48], [-12.32, 8.86, 46.51], [-10.87, 7.48, 43.83], [-12.32, 8.84, 41.07], [-10.89, 7.49, 38.26], [-12.32, 8.6, 35.26], [-8.99, 8.05, 46.51], [-7.54, 6.67, 43.83], [-8.99, 8.03, 41.07], [-7.63, 6.65, 38.33], [-8.79, 8.05, 35.26], [-3.99, 0.77, 46.51], [-2.54, 11.53, 43.83], [-3.99, 0.75, 41.07], [-2.69, 11.57, 38.37], [-4.3, 1.0, 35.69], [-0.66, 12.1, 46.51], [-11.7, 10.72, 43.83], [-0.66, 12.08, 41.07], [-11.83, 10.7, 38.36], [-1.06, 11.92, 35.48], [-9.82, 11.29, 46.51], [-8.37, 9.91, 43.83], [-9.82, 11.27, 41.07], [-8.42, 9.87, 38.34], [-10.06, 11.19, 35.71], [-7.32, 1.58, 46.51], [-5.87, 0.2, 43.83], [-7.32, 1.56, 41.07], [-5.97, 0.17, 38.48], [-7.51, 1.47, 35.73]], "largest_force_eV_per_A": 0.203}, "notes_on_the_results": {"warnings": ["The joined cell has rearranged, moving an atom of Se in BiSe₂ by 3.2 Å and an atom of Lu in Lu by 3.4 Å, and another search could end elsewhere.", "The crystals have begun to react or mix, and the values include that. These atoms have lost at least half of their shortest bonds to their own crystal, and are bonded to the other: 4 Se of BiSe₂ (from Se to Lu), 2 Se of BiSe₂ (from Bi to Lu) and 1 Lu of Lu (from Lu to Se).", "Alone, the slab of BiSe₂ has rearranged, moving an atom of Se by 2.4 Å. Its bare levels are that slab's, and the work is measured against it.", "Relaxation hadn't settled in the joined cell (0.20 eV/Å).", "The comparison with measurements had no search of the whole zone, and took every spin–orbit shift from r²SCAN, so it doesn't test how the edges of BiSe₂ are found here."]}, "run_times": ["structure search with the learned potential PET-MAD and D3 (219 atoms): 554 s on 16 vCPUs (AMD EPYC).", "r²SCAN+rVV10 potentials and edges of a bulk crystal in our DFT code (12 atoms): 14 s on 16 vCPUs (AMD EPYC).", "HSE06 band edges of a bulk crystal in our DFT code (12 atoms): 15 s on 16 vCPUs (AMD EPYC).", "r²SCAN+rVV10 relaxation of a slab in our DFT code, 3 runs (219 atoms): 5,600 to 6,685 s each on 60 vCPUs (Intel Xeon).", "r²SCAN+rVV10 single point of a slab in our DFT code (219 atoms): 1,198 s on 60 vCPUs (Intel Xeon).", "r²SCAN+rVV10 relaxation of a slab in our DFT code (144 atoms): 418 s on 16 vCPUs (AMD EPYC).", "r²SCAN+rVV10 single point of a slab in our DFT code (144 atoms): 161 s on 16 vCPUs (AMD EPYC).", "r²SCAN+rVV10 relaxation of a slab in our DFT code (75 atoms): 458 s on 16 vCPUs (Intel Xeon).", "r²SCAN+rVV10 single point of a slab in our DFT code (75 atoms): 244 s on 16 vCPUs (Intel Xeon).", "HSE06 band edges of BiSe₂, at listed points and over the zone, in our DFT code (12 atoms): 23 s on 16 vCPUs (AMD EPYC).", "HSE06 band edges of BiSe₂ over the zone, without and with spin–orbit coupling, each started from r²SCAN, in our DFT code (12 atoms): 514 s on 16 vCPUs (Intel Xeon)."]}